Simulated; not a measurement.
{"formula": "Sr3In4", "space_group": "Immm", "property": "Bader charges", "method": {"name": "r²SCAN, with Bader's analysis of the density", "program": "our DFT code", "known_error": "In our tests on over 100 crystals, our DFT code's and VASP's mean charges of an element differed by 0.01 e in the median, and by about 0.3 e at most, in perchlorates, where our DFT code's match a calculation with all the electrons."}, "notes": ["Sites are numbered by element in the order of the structure's list, and are given only where an element's atoms differ by 0.05 e or more.", "A Bader charge is not an oxidation state: in a salt it's usually smaller, and in an alloy it also counts how the atoms share the space.", "Our own script averages the atoms' charges, and gives any maximum of the density on a bond between two like atoms of a non-metal or metalloid to those atoms.", "Electrons between the atoms, as in an electride, count as an atom's unless the density has a maximum there."], "structure": {"cell": {"a": 4.398, "b": 4.931, "c": 21.609}, "sites": [["Sr", "2a", 0, 0, 0], ["Sr", "4j", 0.5, 0, 0.3107], ["In", "4i", 0, 0, 0.4339], ["In", "4j", 0.5, 0, 0.142]], "relaxed_in": "r²SCAN", "starting_structure": "a guess, made by putting other elements into a known structure and scaling its cell"}, "values": {"mean_charges_e": {"Sr": 1.32, "In": -0.99}, "charges_of_unlike_sites_e": {"Sr1": 1.37, "Sr2": 1.3, "In1": -0.78, "In2": -1.2}, "mean_basin_volumes_Å3": {"Sr": 23.0, "In": 41.4}}, "ground_state": {"method": "r²SCAN", "program": "our DFT code", "energy_above_hull_meV_per_atom": 33, "magnetic_order": "none"}, "run_times": {"this_property": ["Our DFT code, r²SCAN single point with Bader charges (7 atoms, 400 k-points): 19 s on 4 vCPUs (AMD EPYC)."]}}